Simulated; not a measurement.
{"formula": "La3Ir3Si7", "space_group": "Amm2", "property": "Bader charges", "method": {"name": "r²SCAN, with Bader's analysis of the density", "program": "our DFT code", "known_error": "In our tests on over 100 crystals, our DFT code's and VASP's mean charges of an element differed by 0.01 e in the median, and by about 0.3 e at most, in perchlorates, where our DFT code's match a calculation with all the electrons."}, "notes": ["Sites are numbered by element in the order of the structure's list, and are given only where an element's atoms differ by 0.05 e or more.", "A Bader charge is not an oxidation state: in a salt it's usually smaller, and in an alloy it also counts how the atoms share the space.", "Our own script averages the atoms' charges, and gives any maximum of the density on a bond between two like atoms of a non-metal or metalloid to those atoms.", "Electrons between the atoms, as in an electride, count as an atom's unless the density has a maximum there.", "The values leave out spin–orbit coupling."], "values": {"mean_charges_e": {"La": 1.56, "Ir": -2.06, "Si": 0.21}, "charges_of_unlike_sites_e": {"Ir1": -2.16, "Ir2": -2.04, "Ir3": -1.98, "Si1": -0.06, "Si2": 0.34, "Si3": 0.88, "Si4": 0.4, "Si5": 0.87, "Si6": -0.53, "Si7": -0.42}, "mean_basin_volumes_Å3": {"La": 20.6, "Ir": 24.5, "Si": 15.8}}, "structure": {"cell": {"a": 4.313, "b": 4.251, "c": 26.831}, "sites": [["La", "2a", 0, 0, 0], ["La", "2a", 0, 0, 0.3686], ["La", "2b", 0.5, 0, 0.6823], ["Ir", "2a", 0, 0, 0.234], ["Ir", "2b", 0.5, 0, 0.5523], ["Ir", "2b", 0.5, 0, 0.8224], ["Si", "2a", 0, 0, 0.1474], ["Si", "2a", 0, 0, 0.5924], ["Si", "2a", 0, 0, 0.7778], ["Si", "2b", 0.5, 0, 0.093], ["Si", "2b", 0.5, 0, 0.2776], ["Si", "2b", 0.5, 0, 0.4618], ["Si", "2b", 0.5, 0, 0.9108]], "relaxed_in": "r²SCAN", "starting_structure": "a guess, made by putting other elements into another crystal's structure, and relaxing or resizing it with learned potentials"}, "ground_state": {"method": "r²SCAN", "program": "our DFT code", "energy_above_hull_meV_per_atom": 4, "magnetic_order": "none"}, "run_times": {"this_property": ["Our DFT code, r²SCAN single point with Bader charges (13 atoms, 480 k-points): 24 s on 16 vCPUs (AMD EPYC)."]}}